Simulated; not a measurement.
{"material": "P4mm PbTiO₃(210) on Pa-3 PtAs₂(100)", "family": "junctions of semiconductors and insulators", "design": {"substrate": "PtAs2", "film": "PbTiO3", "fit": 1}, "method": "One abrupt interface between two stoichiometric slabs in vacuum, at 0 K, with the film strained to the substrate. Indices are on the axes of each space group's standard setting. Each crystal was relaxed beforehand in r²SCAN+rVV10 in VASP. The learned potential PET-MAD ranked its faces and endings, and with D3 chose the arrangement, and but for magnetic metals and some other magnets set the film's thinning and inner displacements and each slab's far face, which DFT holds as they are. r²SCAN+rVV10 in our DFT code (PAW, 480 eV, dipole correction) relaxed up to 6 Å on each side of the interface, and the same atoms of each slab alone, for up to three pairs of endings. The values are those of the pair with the highest work of separation less the cost of its two cuts, which is the potential's less what the bare slabs gain in DFT. Band edges are those of the unstrained bulk crystals in HSE06, plus any spin–orbit shift, lined up by the atoms' potentials in each slab's middle, and followed to the interface along any field there. The spin–orbit shifts of PbTiO₃ are HSE06's own, on that build. They're how far the whole zone's edges move, against the mean potential, when the coupling is turned on. The spin–orbit shifts of PtAs₂ are from r²SCAN in VASP.", "check_against_measurements": {"summary": "The valence offsets were compared with published measurements on 103 pairs, whatever face was measured, and the conduction offsets on 40, many of them derived from measured gaps. They were 0.91 and 0.93 eV off (root mean square). Half of the valence offsets were within 0.38 eV, but 19 missed by over 1 eV, and the worst by 3.9 eV. Sorted afterwards, those with a face that is said to be made neutral by a partly filled plane, or with a warning of a field, did no better than predicting no change, and those with a gap of over 6 eV were about 1.2 eV off. The work and the dipole are unchecked. About a fifth of the library was added after this comparison: most of its magnets, ordered alloys and semimetals, every crystal of over 24 atoms, and those with Pr, Nd or a noble gas.", "properties": {"valence offset": {"bar": "missed, with a mean error in a change of 0.92 eV, against a bar of 0.35 and 1.76 for predicting no change", "least_change_taken_as_resolved": "0.95 eV"}, "conduction offset": {"bar": "missed, with a mean error in a change of 0.70 eV, against a bar of 0.35 and 1.42 for predicting no change", "least_change_taken_as_resolved": "0.95 eV"}}}, "warnings": ["Nothing tests how far the two crystals would react in time, or whether this interface could be grown. Other faces, endings or oxygen contents can give very different values."], "caution": "Some of these results are doubtful; see the notes after them.", "substrate": {"formula": "PtAs2", "space_group": "Pa-3", "lattice_lengths_A": [5.996, 5.996, 5.996], "face": "(100)", "cells_in_the_ending": 1, "outer_planes_before_relaxing": "As₂, Pt₂ at 0.7 Å, As₂ at 1.4 Å, As₂ at 3.0 Å", "on_the_relaxed_bare_face": "each element's outermost atom lies at a depth of 0.0 Å for As and 0.8 Å for Pt", "hse06_gap_eV": 0.64, "r2scan_rvv10_gap_without_spin_orbit_coupling_eV": 0.44, "spin_orbit_coupling_included": true, "bare_ionisation_energy_eV": 5.54, "bare_electron_affinity_eV": 4.9}, "film": {"formula": "PbTiO3", "space_group": "P4mm", "lattice_lengths_A": [3.895, 3.895, 4.133], "face": "(210)", "cells_in_the_ending": 1, "outer_planes_before_relaxing": "TiO₂, PbO at 0.9 Å, TiO₂ at 1.7 Å, PbO at 2.6 Å", "on_the_relaxed_bare_face": "each element's outermost atom lies at a depth of 0.0 Å for O, 0.7 Å for Ti and 1.2 Å for Pb", "note": "The lattice lengths are the unstrained crystal's, and the bare levels the strained film's.", "hse06_gap_eV": 2.84, "r2scan_rvv10_gap_without_spin_orbit_coupling_eV": 2.0, "spin_orbit_coupling_included": true, "bare_ionisation_energy_eV": 6.07, "bare_electron_affinity_eV": 3.23}, "fit": "2 cells of PbTiO₃(210) on 2 of PtAs₂(100), with [1-20] along [011], in 71.9 Å² and 206 atoms; the film is strained by +2.6% and −2.6% in the plane and +0.3% along its normal", "values": {"valence_offset_eV": -1.54, "conduction_offset_eV": 0.66, "work_of_separation_J_per_m2": null, "shortest_distance_across_A": 1.82, "interface_dipole_eV": -1.01, "alignment": "straddling (type I), with the lower conduction edge in PtAs₂ and the higher valence edge in PtAs₂"}, "standard_errors": {}, "definitions": {"valence_offset_eV": "The film's valence edge less the substrate's.", "conduction_offset_eV": "The film's conduction edge less the substrate's.", "work_of_separation_J_per_m2": "The energy to part the interface into two relaxed slabs, with the film still strained.", "shortest_distance_across_A": "The shortest distance between an atom of the substrate and one of the film.", "interface_dipole_eV": "How far joining raises the film's levels against the substrate's, from where a common vacuum level puts them."}, "search": ["PtAs₂ ends, before relaxing and in one cell of its face, in As₂, Pt₂ at 0.7 Å, As₂ at 1.4 Å, As₂ at 3.0 Å", "PbTiO₃ ends, before relaxing and in one cell of its face, in TiO₂, PbO at 0.9 Å, TiO₂ at 1.7 Å, PbO at 2.6 Å"], "other_endings": null, "bonding": "shortest distance across 1.82 Å (O–As, the film's atom first); contacts within 1.17 times their covalent radii and 0.7 Å of both atoms' shortest: O–As 2.8 per nm² at 1.82–1.85 Å, Ti–As 2.8 per nm² at 2.49–2.61 Å", "structure": {"cell_A": [[5.996, 5.996, 0.0], [-5.996, 5.996, 0.0], [0.0, 0.0, 56.0]], "symbols": "As As Pt Pt As As As As Pt Pt As As As As Pt Pt As As As As Pt Pt As As As As Pt Pt As As As As Pt Pt As As As As Pt Pt As As As As Pt Pt As As As As Pt Pt As As As As Pt Pt As As As As Pt Pt As As As As Pt Pt As As As As Pt Pt As As As As Pt Pt As As As As Pt Pt As As As As Pt Pt As As Pb O Ti O O Pb O Ti O O Pb O Ti O O Pb O Ti O O Pb O Ti O O Pb O Ti O O Pb O Ti O O Pb O Ti O O Pb O Ti O O Pb O Ti O O Pb O Ti O O Pb O Ti O O Pb O Ti O O Pb O Ti O O Pb O Ti O O Pb O Ti O O Pb O Ti O O Pb O Ti O O Pb O Ti O O Pb O Ti O O Pb O Ti O O Pb O Ti O O", "substrate_atoms": 96, "positions_from_the_learned_potential_A": [[3.76, 3.82, 6.75], [-0.77, 6.82, 6.75], [-0.06, 3.02, 7.53], [-2.94, 6.02, 7.53], [2.29, 2.33, 7.99], [0.7, 5.33, 7.98], [3.7, 5.29, 9.74], [-0.71, 8.29, 9.74], [0.01, 11.99, 10.39], [2.99, 2.99, 10.39], [-3.71, 6.7, 11.08], [0.71, 3.7, 11.08], [3.7, 3.7, 12.69], [-0.7, 6.69, 12.69], [-0.0, 3.0, 13.39], [-3.0, 6.0, 13.39], [2.3, 2.3, 14.08], [0.7, 5.3, 14.08], [3.7, 5.3, 15.69], [-0.7, 8.3, 15.69], [0.0, 0.0, 16.38], [3.0, 3.0, 16.38], [-3.7, 6.69, 17.08], [0.7, 3.7, 17.08], [3.7, 3.7, 18.69], [-0.7, 6.69, 18.69], [-0.0, 3.0, 19.38], [-3.0, 6.0, 19.38], [2.3, 2.3, 20.08], [0.7, 5.3, 20.08], [3.7, 5.3, 21.68], [-0.7, 8.3, 21.68], [0.0, 0.0, 22.38], [3.0, 3.0, 22.38], [-3.7, 6.69, 23.08], [0.7, 3.7, 23.08], [3.71, 3.72, 24.67], [-0.69, 6.7, 24.67], [-0.01, 2.99, 25.38], [-2.97, 5.97, 25.34], [-3.69, 8.28, 25.98], [0.71, 5.3, 26.03], [3.73, 5.32, 27.79], [-0.73, 8.33, 27.76], [-5.97, 6.02, 28.26], [2.96, 3.05, 28.24], [-3.71, 6.77, 28.77], [0.74, 3.83, 28.97], [-2.23, 3.82, 6.75], [-0.77, 0.82, 6.75], [-0.06, 9.02, 7.53], [3.06, 6.02, 7.53], [2.29, 8.33, 7.99], [-5.29, 5.33, 7.98], [-2.3, 5.29, 9.74], [-0.71, 2.29, 9.74], [0.01, 5.99, 10.39], [2.99, 8.99, 10.39], [2.29, 6.7, 11.08], [0.71, 9.7, 11.08], [-2.3, 3.7, 12.69], [5.3, 6.69, 12.69], [-0.0, 8.99, 13.39], [3.0, 6.0, 13.39], [2.3, 8.3, 14.08], [0.7, 11.29, 14.08], [-2.3, 5.3, 15.69], [-0.7, 2.3, 15.69], [-0.0, 6.0, 16.38], [3.0, 8.99, 16.38], [2.3, 6.69, 17.08], [0.7, 9.69, 17.08], [-2.3, 3.7, 18.69], [5.3, 6.69, 18.69], [-0.0, 8.99, 19.38], [3.0, 6.0, 19.38], [2.3, 8.3, 20.08], [0.7, 11.29, 20.08], [-2.3, 5.3, 21.68], [-0.7, 2.3, 21.68], [-0.0, 6.0, 22.38], [3.0, 8.99, 22.38], [2.3, 6.69, 23.08], [0.7, 9.69, 23.08], [-2.3, 3.68, 24.69], [5.29, 6.7, 24.69], [-0.0, 8.99, 25.39], [3.0, 6.0, 25.41], [2.29, 8.3, 26.1], [-5.28, 5.28, 26.02], [-2.25, 5.28, 27.67], [-0.73, 2.31, 27.76], [0.03, 6.06, 28.3], [-3.02, 3.03, 28.39], [2.26, 6.79, 29.06], [0.66, 9.8, 29.12], [2.81, 3.84, 48.83], [-4.18, 5.42, 49.25], [-3.57, 6.57, 48.07], [1.35, 2.05, 48.18], [-0.21, 9.35, 48.22], [5.06, 6.55, 48.03], [-2.0, 7.6, 47.69], [-1.0, 9.01, 46.61], [3.57, 4.16, 46.66], [-3.89, 5.7, 46.48], [1.5, 2.73, 45.51], [0.3, 9.86, 45.57], [-4.77, 5.32, 44.77], [0.0, 0.59, 44.73], [-1.52, 8.03, 44.81], [3.88, 5.15, 43.91], [-3.28, 6.25, 43.9], [-2.33, 7.73, 43.04], [2.37, 2.95, 43.03], [0.9, 10.45, 43.04], [0.28, 1.55, 42.16], [-0.88, 8.65, 42.15], [0.07, 10.13, 41.29], [4.77, 5.35, 41.29], [-2.7, 6.86, 41.29], [2.68, 3.95, 40.41], [-4.48, 5.05, 40.41], [-3.53, 6.53, 39.54], [1.17, 1.75, 39.54], [-0.3, 9.26, 39.54], [5.08, 6.35, 38.66], [-2.08, 7.45, 38.66], [-1.13, 8.93, 37.79], [3.57, 4.15, 37.79], [-3.9, 5.66, 37.79], [1.48, 2.75, 36.91], [0.32, 9.84, 36.91], [-4.73, 5.33, 36.05], [-0.03, 0.55, 36.04], [-1.5, 8.06, 36.05], [3.85, 5.14, 35.15], [-3.27, 6.23, 35.13], [-2.31, 7.73, 34.3], [2.38, 2.93, 34.22], [0.9, 10.43, 34.35], [0.21, 1.45, 33.38], [-0.87, 8.67, 33.42], [-0.01, 10.11, 32.56], [4.74, 5.36, 32.59], [-2.45, 6.89, 32.55], [2.64, 3.84, 31.5], [-4.5, 5.04, 31.91], [-3.56, 6.36, 31.2], [1.32, 1.77, 31.25], [-0.14, 9.3, 30.73], [-0.19, 6.84, 48.83], [-1.18, 2.42, 49.25], [-0.57, 3.57, 48.07], [-1.65, 5.04, 48.18], [2.79, 6.35, 48.22], [2.06, 9.54, 48.03], [1.0, 4.6, 47.69], [1.99, 6.01, 46.61], [0.57, 7.16, 46.66], [-0.9, 2.7, 46.48], [-1.5, 5.73, 45.51], [3.3, 6.86, 45.57], [-1.78, 2.33, 44.77], [-3.0, 3.58, 44.73], [1.48, 5.03, 44.81], [0.88, 8.15, 43.91], [-0.28, 3.25, 43.9], [0.67, 4.73, 43.04], [-0.63, 5.95, 43.03], [3.89, 7.46, 43.04], [-2.72, 4.55, 42.16], [2.11, 5.65, 42.15], [3.07, 7.13, 41.29], [1.77, 8.35, 41.29], [0.3, 3.86, 41.29], [-0.32, 6.95, 40.41], [-1.48, 2.05, 40.41], [-0.53, 3.54, 39.54], [-1.83, 4.75, 39.54], [2.7, 6.26, 39.54], [2.08, 9.35, 38.66], [0.92, 4.45, 38.66], [1.87, 5.93, 37.79], [0.57, 7.15, 37.79], [-0.9, 2.66, 37.79], [-1.52, 5.75, 36.91], [3.31, 6.85, 36.91], [-1.73, 2.34, 36.05], [-3.03, 3.55, 36.04], [1.5, 5.06, 36.05], [0.86, 8.11, 35.16], [-0.31, 3.27, 35.13], [0.66, 4.75, 34.3], [-0.57, 5.99, 34.36], [3.85, 7.46, 34.31], [-2.78, 4.4, 33.58], [2.13, 5.59, 33.4], [3.02, 7.09, 32.55], [1.74, 8.28, 32.64], [0.23, 4.04, 32.44], [-0.14, 6.96, 31.44], [-1.59, 2.06, 31.66], [-0.83, 3.57, 31.01], [-1.97, 4.9, 30.87], [2.41, 6.26, 30.8]], "relaxed_positions_A": [[3.76, 3.82, 6.75], [-0.77, 6.82, 6.75], [-0.06, 3.02, 7.53], [-2.94, 6.02, 7.53], [2.29, 2.33, 7.99], [0.7, 5.33, 7.98], [3.7, 5.29, 9.74], [-0.71, 8.29, 9.74], [0.01, 11.99, 10.39], [2.99, 2.99, 10.39], [-3.71, 6.7, 11.08], [0.71, 3.7, 11.08], [3.7, 3.7, 12.69], [-0.7, 6.69, 12.69], [0.0, 3.0, 13.39], [-3.0, 6.0, 13.39], [2.3, 2.3, 14.08], [0.7, 5.3, 14.08], [3.7, 5.3, 15.69], [-0.7, 8.3, 15.69], [0.0, 0.0, 16.38], [3.0, 3.0, 16.38], [-3.7, 6.69, 17.08], [0.7, 3.7, 17.08], [3.7, 3.7, 18.69], [-0.7, 6.69, 18.69], [0.0, 3.0, 19.38], [-3.0, 6.0, 19.38], [2.3, 2.3, 20.08], [0.7, 5.3, 20.08], [3.7, 5.3, 21.68], [-0.7, 8.3, 21.68], [0.0, 0.0, 22.38], [3.0, 3.0, 22.38], [-3.7, 6.69, 23.08], [0.7, 3.7, 23.08], [3.7, 3.71, 24.68], [-0.69, 6.7, 24.68], [-0.01, 2.99, 25.37], [-2.97, 5.96, 25.33], [-3.7, 8.26, 25.99], [0.71, 5.28, 26.03], [3.72, 5.35, 27.81], [-0.7, 8.35, 27.76], [-5.98, 6.05, 28.29], [2.98, 3.07, 28.24], [-3.7, 6.81, 28.79], [0.76, 3.85, 28.98], [-2.23, 3.82, 6.75], [-0.77, 0.82, 6.75], [-0.06, 9.02, 7.53], [3.06, 6.02, 7.53], [2.29, 8.33, 7.99], [-5.29, 5.33, 7.98], [-2.3, 5.29, 9.74], [-0.71, 2.29, 9.74], [0.01, 5.99, 10.39], [2.99, 8.99, 10.39], [2.29, 6.7, 11.08], [0.71, 9.7, 11.08], [-2.3, 3.7, 12.69], [5.3, 6.69, 12.69], [0.0, 8.99, 13.39], [3.0, 6.0, 13.39], [2.3, 8.3, 14.08], [0.7, 11.29, 14.08], [-2.3, 5.3, 15.69], [-0.7, 2.3, 15.69], [0.0, 6.0, 16.38], [3.0, 8.99, 16.38], [2.3, 6.69, 17.08], [0.7, 9.69, 17.08], [-2.3, 3.7, 18.69], [5.3, 6.69, 18.69], [0.0, 8.99, 19.38], [3.0, 6.0, 19.38], [2.3, 8.3, 20.08], [0.7, 11.29, 20.08], [-2.3, 5.3, 21.68], [-0.7, 2.3, 21.68], [0.0, 6.0, 22.38], [3.0, 8.99, 22.38], [2.3, 6.69, 23.08], [0.7, 9.69, 23.08], [-2.31, 3.67, 24.69], [5.31, 6.68, 24.7], [-0.0, 8.99, 25.38], [3.0, 6.0, 25.4], [2.28, 8.28, 26.09], [-5.27, 5.26, 26.04], [-2.26, 5.29, 27.66], [-0.71, 2.35, 27.77], [0.02, 6.08, 28.29], [-3.01, 3.06, 28.42], [2.25, 6.83, 29.08], [0.68, 9.84, 29.13], [2.81, 3.88, 48.87], [-4.19, 5.46, 49.29], [-3.58, 6.61, 48.1], [1.35, 2.09, 48.22], [-0.21, 9.39, 48.26], [5.05, 6.59, 48.06], [-2.0, 7.64, 47.73], [-1.01, 9.05, 46.65], [3.56, 4.2, 46.7], [-3.9, 5.74, 46.52], [1.49, 2.77, 45.55], [0.3, 9.9, 45.61], [-4.78, 5.37, 44.81], [-0.0, 0.63, 44.76], [-1.53, 8.07, 44.85], [3.87, 5.19, 43.94], [-3.29, 6.29, 43.94], [-2.33, 7.78, 43.07], [2.37, 2.99, 43.07], [0.89, 10.5, 43.07], [0.28, 1.59, 42.19], [-0.89, 8.69, 42.19], [0.07, 10.17, 41.33], [4.76, 5.39, 41.32], [-2.7, 6.9, 41.33], [2.68, 3.99, 40.45], [-4.49, 5.09, 40.44], [-3.53, 6.58, 39.58], [1.17, 1.79, 39.57], [-0.31, 9.3, 39.58], [5.07, 6.39, 38.7], [-2.09, 7.49, 38.69], [-1.13, 8.97, 37.83], [3.57, 4.19, 37.83], [-3.9, 5.7, 37.83], [1.48, 2.79, 36.95], [0.31, 9.89, 36.95], [-4.73, 5.38, 36.08], [-0.03, 0.6, 36.08], [-1.51, 8.1, 36.08], [3.86, 5.18, 35.18], [-3.28, 6.28, 35.16], [-2.31, 7.77, 34.34], [2.38, 2.97, 34.24], [0.88, 10.48, 34.39], [0.21, 1.47, 33.43], [-0.87, 8.72, 33.45], [-0.0, 10.15, 32.59], [4.75, 5.41, 32.62], [-2.43, 6.95, 32.59], [2.63, 3.89, 31.59], [-4.48, 5.09, 31.98], [-3.55, 6.41, 31.24], [1.32, 1.8, 31.31], [-0.1, 9.37, 30.75], [-0.19, 6.88, 48.87], [-1.19, 2.47, 49.29], [-0.58, 3.62, 48.1], [-1.65, 5.09, 48.22], [2.78, 6.39, 48.26], [2.06, 9.59, 48.06], [1.0, 4.64, 47.73], [1.99, 6.05, 46.65], [0.56, 7.2, 46.7], [-0.9, 2.74, 46.52], [-1.51, 5.77, 45.55], [3.3, 6.9, 45.61], [-1.78, 2.37, 44.81], [-3.0, 3.63, 44.76], [1.47, 5.08, 44.85], [0.88, 8.19, 43.94], [-0.29, 3.29, 43.94], [0.67, 4.78, 43.07], [-0.63, 5.99, 43.07], [3.89, 7.5, 43.07], [-2.72, 4.59, 42.19], [2.11, 5.69, 42.19], [3.07, 7.18, 41.33], [1.77, 8.39, 41.32], [0.29, 3.9, 41.33], [-0.32, 6.99, 40.45], [-1.49, 2.09, 40.44], [-0.53, 3.58, 39.58], [-1.83, 4.79, 39.57], [2.69, 6.3, 39.58], [2.08, 9.39, 38.7], [0.91, 4.49, 38.69], [1.87, 5.98, 37.83], [0.57, 7.19, 37.83], [-0.91, 2.7, 37.83], [-1.52, 5.79, 36.95], [3.31, 6.89, 36.95], [-1.73, 2.38, 36.08], [-3.03, 3.59, 36.08], [1.49, 5.1, 36.08], [0.87, 8.16, 35.19], [-0.32, 3.32, 35.16], [0.66, 4.79, 34.34], [-0.56, 6.04, 34.38], [3.84, 7.5, 34.36], [-2.77, 4.43, 33.61], [2.14, 5.63, 33.44], [3.02, 7.12, 32.58], [1.74, 8.32, 32.7], [0.25, 4.1, 32.46], [-0.16, 7.02, 31.53], [-1.58, 2.13, 31.74], [-0.82, 3.62, 31.05], [-1.94, 4.97, 30.92], [2.41, 6.32, 30.82]], "largest_force_eV_per_A": 0.082}, "notes_on_the_results": {"warnings": ["Alone, the slab of PtAs₂ has states deep in its gap, as a face that isn't fully reconstructed does. Its bare levels, the dipole and the work may therefore be far from a real surface's, and so may the line-up where the crystals hardly bond.", "The joined cell has next to no gap in r²SCAN, so the offsets depend on how the states there are filled.", "The comparison with measurements had no search of the whole zone, and took every spin–orbit shift from r²SCAN, so it doesn't test how the edges of PtAs₂ and PbTiO₃ are found here."], "why_null": "Values of work_of_separation_J_per_m2 and other_endings that aren't known to be sound are left out."}, "run_times": ["structure search with the learned potential PET-MAD and D3 (206 atoms): 774 s on 16 vCPUs (AMD EPYC).", "r²SCAN+rVV10 potentials and edges of a bulk crystal in our DFT code, 2 runs (5 to 12 atoms): 4 to 6 s each on 16 vCPUs (AMD EPYC).", "HSE06 band edges of a bulk crystal in our DFT code, 2 runs (5 to 12 atoms): 10 s each on 16 vCPUs (AMD EPYC).", "r²SCAN+rVV10 relaxation of a slab in our DFT code, 5 runs (96 to 206 atoms): 112 to 2,205 s each on 16 vCPUs (Intel Xeon).", "r²SCAN+rVV10 single point of a slab in our DFT code, 2 runs (206 atoms): 463 to 589 s each on 60 vCPUs (Intel Xeon).", "r²SCAN+rVV10 single point of a slab in our DFT code, 3 runs (96 to 110 atoms): 138 to 267 s each on 16 vCPUs (Intel Xeon).", "HSE06 band edges of PtAs₂, at listed points and over the zone, in our DFT code (12 atoms): 17 s on 16 vCPUs (AMD EPYC).", "HSE06 band edges of PbTiO₃, at listed points and over the zone, in our DFT code (5 atoms): 12 s on 16 vCPUs (AMD EPYC).", "HSE06 band edges of PbTiO₃ over the zone, without and with spin–orbit coupling, each started from r²SCAN, in our DFT code (5 atoms): 39 s on 16 vCPUs (Intel Xeon)."]}